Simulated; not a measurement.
{"formula": "Sc3MnGa5", "space_group": "Amm2", "property": "Bader charges", "method": {"name": "r²SCAN, with Bader's analysis of the density", "program": "our DFT code", "known_error": "In our tests on over 100 crystals, our DFT code's and VASP's mean charges of an element differed by 0.01 e in the median, and by about 0.3 e at most, in perchlorates, where our DFT code's match a calculation with all the electrons."}, "notes": ["Sites are numbered by element in the order of the structure's list, and are given only where an element's atoms differ by 0.05 e or more.", "A Bader charge is not an oxidation state: in a salt it's usually smaller, and in an alloy it also counts how the atoms share the space.", "Our own script averages the atoms' charges, and gives any maximum of the density on a bond between two like atoms of a non-metal or metalloid to those atoms.", "Electrons between the atoms, as in an electride, count as an atom's unless the density has a maximum there.", "The remaining notes are on the crystal's structure and ground state.", "r²SCAN can give a metal moments that are too large, or that the real one lacks, and can choose the wrong order."], "caution": "The crystal's structure or ground state is in some doubt; see the notes after the results.", "values": {"mean_charges_e": {"Sc": 1.48, "Mn": 0.06, "Ga": -0.9}, "charges_of_unlike_sites_e": {"Ga1": -0.78, "Ga2": -0.54, "Ga3": -1.31}, "mean_basin_volumes_Å3": {"Sc": 12.1, "Mn": 15.6, "Ga": 21.4}}, "structure": {"cell": {"a": 4.087, "b": 11.925, "c": 6.528}, "sites": [["Sc", "2a", 0, 0, 0], ["Sc", "4d", 0, 0.2105, 0.3575], ["Mn", "2b", 0.5, 0, 0.3305], ["Ga", "2a", 0, 0, 0.5594], ["Ga", "4e", 0.5, 0.1325, 0.6723], ["Ga", "4e", 0.5, 0.1582, 0.0668]], "relaxed_in": "r²SCAN", "starting_structure": "a guess, made by putting other elements into another crystal's structure, and relaxing or resizing it with learned potentials"}, "ground_state": {"method": "r²SCAN", "program": "our DFT code", "energy_above_hull_meV_per_atom": 19, "magnetic_order": "antiferromagnetic", "kind_of_order_is_decided_in_this_method": false}, "notes_on_the_results": {"notes": ["The remaining notes are on the crystal's structure and ground state.", "The magnetic order is undecided, since the lowest states are too close to rank with confidence."]}, "run_times": {"this_property": ["Our DFT code, r²SCAN single point with Bader charges (18 atoms, 320 k-points, spin-polarised): 92 s on 16 vCPUs (AMD EPYC)."]}}